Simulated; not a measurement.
{"formula": "Ca4P2Te", "space_group": "I-42d", "property": "surface energy and band edges", "of": {"face": "(1 0 1)", "terminations": ["half a plane of P, with CaTe at 0.78 Å beneath it as cut", "half a plane of P, with CaTe at 0.78 Å beneath it as cut"]}, "method": {"name": "r²SCAN+rVV10 on a slab", "program": "dft"}, "notes": ["The cut leaves half of one plane on each side, and a face that ends in a whole plane can have very different values.", "The cut breaks 10.6 Ca–P (2.84 to 3.27 Å) and 10.6 Ca–Te (3.07 to 3.30 Å) bonds per nm², for the two new faces together.", "The slab's two sides end in the same planes, but their atoms may lie differently, so its energy and stress are their means, and any pair of numbers has one for each.", "The slab is bare and stoichiometric. A learned potential (PET-OMat) chose its cut and starting positions, from which r²SCAN+rVV10 relaxed it, with its middle held.", "The values leave out spin–orbit coupling.", "The remaining notes are on the crystal's structure and ground state.", "The gap in r²SCAN+rVV10 is typically 20 to 30% too narrow, by our tests."], "caution": "Some of these results are doubtful; see the notes after them.", "structure": {"cell": {"a": 8.96, "c": 8.887}, "sites": [["Ca", "16e", 0.0725, 0.1725, 0.3199], ["P", "8d", 0.3721, 0.25, 0.125], ["Te", "4a", 0, 0, 0]], "relaxed_in": "r²SCAN+rVV10", "starting_structure": "a guess, made by putting other elements into another crystal's structure, and relaxing or resizing it with learned potentials", "slab": {"atoms": 84, "thickness_A": 18.9, "surface_cell": {"a": 7.74, "b": 14.85, "gamma": 100.2}}}, "values": {"mean_surface_energy_J_per_m2": null, "ionisation_energy_eV": null, "electron_affinity_eV": null}, "ground_state": {"method": "r²SCAN+rVV10", "program": "dft", "energy_above_hull_meV_per_atom": 0, "magnetic_order": "none"}, "notes_on_the_results": {"notes": ["More than 3.5 Å below the face, neighbouring atoms move 0.5 Å against each other as the slab relaxes, so it may no longer be a piece of this crystal. So its figures are unreliable, and none is given as a value."], "on_the_method": {"known_error": "None applies, since it gives no value."}}, "run_times": {"this_property": ["The learned potential PET-OMat, first guess at the structure, which DFT may not use (14 atoms): 8 s on 4 vCPUs (AMD EPYC).", "The learned potential PET-OMat, screening and relaxations of candidate slabs, 4 runs (at most 128 atoms): from 41 s (1 face) to 4.6 min (12 faces) on 16 vCPUs (AMD EPYC), summing to 7.6 min.", "r²SCAN+rVV10 single point, 28 runs: from 15 s (14 atoms, 66 k-points) to 12 min (112 atoms, 21 k-points, cell with vacuum) on 16 vCPUs, summing to 71 min.", "r²SCAN+rVV10 single point, 5 runs: from 13 s (14 atoms, 54 k-points) to 62 s (28 atoms, 24 k-points) on 4 vCPUs (Intel Xeon), summing to 2.7 min.", "r²SCAN+rVV10 relaxation in a fixed cell, 8 runs (cell with vacuum): from 27 s (28 atoms, 9 k-points, 4 steps) to 4.0 min (84 atoms, 6 k-points, 6 steps) on 16 vCPUs (Intel Xeon), summing to 15 min.", "r²SCAN+rVV10 single point with band energies, 4 runs (cell with vacuum): from 2.1 min (42 atoms, 9 k-points, bands at 20 k-points) to 7.6 min (84 atoms, 8 k-points, bands at 17 k-points) on 16 vCPUs (Intel Xeon), summing to 21 min.", "r²SCAN+rVV10 single point with band energies (14 atoms, 3×3×3 k-mesh, bands at 1 k-point): 12 s on 4 vCPUs (Intel Xeon).", "HSE06 single point with band energies (14 atoms, 3×3×3 k-mesh, bands at 1 k-point): 32 s on 16 vCPUs (Intel Xeon).", "HSE06 single point, 3 runs (cell with vacuum): from 56 s (28 atoms, 4 k-points) to 2.8 min (56 atoms, 2 k-points) on 16 vCPUs (Intel Xeon), summing to 5.3 min.", "Together these used 32 vCPU-hours.", "These runs were for 7 cuts of its faces together."]}}